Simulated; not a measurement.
{"formula": "Cs2Sn(PO4)2", "space_group": "P-3", "property": "effective masses", "method": {"name": "r²SCAN without spin–orbit coupling or phonons, as the bare bands' conductivity masses, averaged over each edge's carriers at 300 K", "program": "The DFT code and BoltzTraP2 26.3.1", "known_error": "We have no test on bands as narrow as its holes', whose masses depend strongly on the functional, and whose real carriers often hop as small polarons, while in our tests the electrons' masses of 12 semiconductors were 8% off HSE06's."}, "notes": ["A carrier's mass is the harmonic mean over directions.", "The distance to the next band is the least at one k-point, among the states within 0.1 eV of the edge.", "The remaining notes are on the crystal's structure and ground state.", "The gap in r²SCAN is typically 20 to 30% too narrow, by our tests."], "structure": {"cell": {"a": 5.146, "c": 9.907}, "sites": [["Cs", "2d", "1/3", "2/3", 0.3585], ["Sn", "1a", 0, 0, 0], ["P", "2d", "1/3", "2/3", 0.8302], ["O", "2d", "1/3", "2/3", 0.6768], ["O", "6g", 0.0825, 0.3569, 0.8803]], "relaxed_in": "r²SCAN", "starting_structure": "a guess, made by putting other elements into another crystal's structure, and relaxing or resizing it with learned potentials"}, "values": {"electron_mass_mₑ": 0.61, "electron_masses_by_direction_mₑ": {"in the ab plane": 0.6, "along c": 0.65}, "electron_density_of_states_mass_mₑ": 0.59, "effective_density_of_conduction_states_at_300_K_per_cm3": 1.1e+19, "conduction_bottom_at": "Γ", "distance_to_the_next_conduction_band_eV": 1.19, "hole_mass_mₑ": 11, "hole_masses_by_direction_mₑ": {"in the ab plane": 9.4, "along c": 16}, "hole_density_of_states_mass_mₑ": 20, "effective_density_of_valence_states_at_300_K_per_cm3": 2.2e+21, "valence_top_at": "Γ", "distance_to_the_next_valence_band_eV": 0.0}, "ground_state": {"method": "r²SCAN", "program": "dft", "energy_above_hull_meV_per_atom": 0, "magnetic_order": "none"}, "notes_on_the_results": {"notes": ["Two bands meet at the valence top, to within 5 meV."]}, "run_times": {"this_property": ["r²SCAN single point with band energies, 2 runs (13 atoms, 48 k-points): 6 s (bands at 1 k-point) and 16 s (bands at 52 k-points) on 4 vCPUs (Intel Xeon).", "r²SCAN single point with band energies, 4 runs (13 atoms, 48 k-points): from 6 s (bands at 80 k-points) to 18 s (bands at 320 k-points) on 16 vCPUs, summing to 49 s.", "BoltzTraP2, band interpolation and Boltzmann transport (13 atoms, 5 bands, 389 irreducible k-points): 7 s on 4 vCPUs (AMD EPYC).", "Together these used 15 vCPU-minutes."]}}